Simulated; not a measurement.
{"formula": "K2EuNb6F18", "space_group": "R-3", "property": "magnetic ground state among collinear orders", "method": {"name": "r²SCAN", "program": "dft", "known_error": "On compounds whose moments are Eu's in our tests, it told rightly whether a magnet has a net moment or is an antiferromagnet in 40 of 65, gave a net moment to 25 of the 51 antiferromagnets, and gave moments to all 6 that have no magnetic order. Its competing phases and elements may have used any of our builds. Put on one zero, their energies agreed within 0.13 meV per atom in nine of ten, but about one magnetic run in fifty ended in another state."}, "notes": ["The moments are spins alone, and a site's is that within a sphere whose radius is about 0.4 of its atom's shortest bond.", "r²SCAN can make the volume of a compound of divalent Eu 5% too small.", "r²SCAN puts europium's filled 4f states too high, so the real gap may be much wider than r²SCAN's."], "caution": "Some of these results are doubtful; see the notes after them.", "values": {"magnetic_order": "ferromagnetic", "kind_of_order_is_decided_in_this_method": false, "net_moment_μB_per_formula_unit": 7.0, "magnetisation_T": 0.2, "site_moments_μB": {"Eu": 6.62}, "list_of_orders": [{"order": "parallel spins", "energy_meV_per_magnetic_atom": 0}, {"order": "spins opposed in 2/3 of the Eu–Eu pairs at 7.88 Å and 2/3 at 8.80 Å", "energy_meV_per_magnetic_atom": 0.7}, {"order": "spins opposed in 2/3 of the Eu–Eu pairs at 7.88 Å and 1/3 at 8.80 Å", "energy_meV_per_magnetic_atom": 1.0}, {"order": "spins opposed in none of the Eu–Eu pairs at 7.88 Å and all at 8.80 Å", "energy_meV_per_magnetic_atom": 1.0}]}, "structure": {"cell": {"a": 7.884, "c": 22.586}, "sites": [["K", "6c", 0, 0, 0.2778], ["Eu", "3a", 0, 0, 0], ["Nb", "18f", 0.041, 0.2189, 0.5496], ["F", "18f", 0.0453, 0.268, 0.9389], ["F", "18f", 0.0602, 0.2398, 0.1685], ["F", "18f", 0.0429, 0.2319, 0.3914]], "relaxed_in": "r²SCAN", "starting_structure": "a guess, made by putting other elements into another crystal's structure, and relaxing or resizing it with learned potentials"}, "ground_state": {"method": "r²SCAN", "program": "dft", "energy_above_hull_meV_per_atom": 3}, "notes_on_the_results": {"notes": ["By their coarse meshes of k-points, the list's energies can be several meV off.", "The magnetic order is undecided, since the lowest states are too close to rank with confidence. One of them has opposed spins and no net moment, and the values are for another. The spins lie 7.9 Å or more apart and hardly couple, so they would be paramagnetic at all but the lowest temperatures.", "This is the lowest state found from 13 collinear starts. The list's distances and energies, per Eu, are from rougher runs with fewer k-points, on the structure relaxed from parallel spins. With the full k-points, and relaxed only where that promised a gain, the best other state lies 0.8 meV per Eu higher."]}}